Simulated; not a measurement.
{"property": "how strain changes a point defect's energies", "host": "silicon", "formula": "Si", "defect": "C on a site of Si paired with an interstitial N", "symbol": "C_Si–N_i", "method": "Plane-wave PAW DFT, in a supercell of 256 sites with one k-point away from Γ, Gaussian smearing of 0.01 eV and no symmetry, at 0 K and without vibrations, dispersion or spin–orbit coupling. Each charge starts from its own lowest site, structure and spin, which a search of many sites, rebonded shapes and random moves had found in r²SCAN and HSE06, without strain and with an older build. HSE06 relaxed the atoms to 0.005 eV/Å without strain, and to 0.01 at each strain of the series. DD-r²SCAN and r²SCAN each moved the atoms again, without strain. Each method has its own lattice and elastic constants, and its cutoff's middle is 510 eV in HSE06, 570 eV in DD-r²SCAN and 570 eV in r²SCAN. DD-r²SCAN is a dielectric-dependent global hybrid on r²SCAN, whose 8.5% of exact exchange is the inverse of r²SCAN's optical permittivity. G₀W₀ gives only the slope of the host's gap, on r²SCAN's orbitals and lattice and among 6×6×6 k-points, and warned that its gap or screening isn't converged. Each relaxed cell was searched for lower electronic states, with an open shell's net spin held. A strained one starts from the unstrained structure and magnetic order, so another form may come lower under strain. Dipoles come from the stress less the perfect supercell's, averaged over the defect's own symmetry. Charged formation energies have Kumagai and Oba's correction, with r²SCAN's static permittivity and its slope in the strain. Their dipoles take the band edge's own slope, in place of the program's estimated offset.", "known_error": "Against measurements, and as a share of their mean size, HSE06 missed the volumes of 12 dopants in Si, Ge, GaAs and diamond by 20% on average, the pressure shifts of 16 levels in Si, Ge, GaAs and InP by 19%, and the traceless dipoles of 6 defects in Si and diamond by 26%, with every clear sign right. Most of those levels' shifts are largely the band's own. No other host was checked, and so no oxide or nitride.", "definitions": "Strain and stress are positive in tension. The conventional cell's a lies along x and its b in the plane of x and y, and tensors are listed as xx, yy, zz, yz, xz and xy. The elastic dipole is minus the formation energy's slope in the strain, with the atoms' chemical potentials fixed. The relaxation volume is that energy's slope in the pressure, where 1 Å³ is 6.24 meV/GPa. It's the crystal's change of volume at a fixed number of sites. An atom's listed neighbours are only its nearest, and may leave out bonds that are over about a tenth longer. A charged defect's values depend on where its electrons go, and have the Fermi level tied to the valence band's top unless they name the conduction band. Where a strain splits either edge, dipoles and slopes take its mean, while the series takes the highest valence state and the lowest conduction one. Under biaxial strain the crystal is a film on the named plane with a free face, and under uniaxial stress a bar along the named direction with free sides, both by linear elasticity. Slopes are for the printed orientation under each equivalent plane or direction. The series takes at each sign the one that lowers the energy most, as if the defect could turn. Each charge is oriented and turned by itself, so the difference of two charges' printed slopes needn't be a level's.", "notes": [], "host_crystal": {"space_group": "Fd-3m", "a_b_c_Å": {"HSE06": [5.439, 5.439, 5.439], "DD-r²SCAN": [5.438, 5.438, 5.438], "r²SCAN": [5.444, 5.444, 5.444]}, "volume_per_atom_Å3": {"HSE06": 20.11, "DD-r²SCAN": 20.1, "r²SCAN": 20.17}, "bulk_modulus_GPa": {"HSE06": 98, "DD-r²SCAN": 99, "r²SCAN": 97}, "elastic_constants_in_HSE06_GPa": {"C11": 169, "C12": 63, "C44": 81}, "band_gap_eV": {"HSE06": 1.14, "DD-r²SCAN": 1.13, "r²SCAN": 0.77}, "gap_under_pressure_meV_per_GPa": {"HSE06": -17.8, "DD-r²SCAN": -17.0, "r²SCAN": -17.7, "G₀W₀": -15.4}, "dipole_to_add_per_unit_charge_for_the_conduction_band_in_HSE06_eV": [-1.7, -1.7, -1.7, 0.0, 0.0, 0.0]}, "states": [{"charge": 1, "net_spin_μB": 0, "structure_in_HSE06": {"point_group_within_0.04_Å": "m", "in_words": "One N has 3 Si at 1.69 to 1.80 Å, and lies 0.94 Å from a site of Si, which in the perfect crystal has 4 neighbours at a mean 2.35 Å. One C has 1 Si at 1.86 Å and 3 Si at 2.02 to 2.04 Å, and lies 0.20 Å from a site of Si, which in the perfect crystal has 4 neighbours at a mean 2.35 Å. One Si has 1 N at 1.69 Å, 1 C at 1.86 Å and 1 Si at 2.37 Å, and lies 0.83 Å from a site of Si, which in the perfect crystal has 4 neighbours at a mean 2.35 Å. The host's other largest moves are Si by 0.36 Å, Si by 0.32 Å and Si by 0.32 Å.", "nearest_atoms_Å": ["C 1.08 0.83 -0.83", "Si 0.30 -0.37 0.37", "N -1.38 -0.46 0.46", "Si -2.02 0.61 1.76", "Si -2.02 -1.76 -0.61", "Si 2.19 1.99 0.38", "Si 2.19 -0.38 -1.99", "Si -0.23 1.93 -1.93", "Si 1.11 -1.94 1.94"]}, "elastic_dipole_eV": {"HSE06": [-0.8, -16.7, -16.7, -6.5, -1.2, 1.2], "DD-r²SCAN": [-0.4, -16.6, -16.6, -6.5, -1.2, 1.2], "r²SCAN": [-0.3, -16.2, -16.2, -6.4, -1.2, 1.2]}, "relaxation_volume_Å3": {"HSE06": -18.6, "DD-r²SCAN": -18.2, "r²SCAN": -18.1}, "relaxation_volume_with_the_Fermi_level_at_the_conduction_band_Å3": {"HSE06": -21.5, "DD-r²SCAN": -20.9, "r²SCAN": -20.9}, "slopes_of_the_formation_energy": {"meV_per_%_of_biaxial_strain": {"(0 0 1), (0 1 0)": {"HSE06": 51, "DD-r²SCAN": 48, "r²SCAN": 46}, "(1 0 0)": {"HSE06": 329, "DD-r²SCAN": 330, "r²SCAN": 323}}, "meV_per_%_of_strain_under_uniaxial_stress": {"[1 1 0], [1 0 -1]": {"HSE06": 11, "DD-r²SCAN": 10, "r²SCAN": 9}, "[1 -1 0], [1 0 1]": {"HSE06": 37, "DD-r²SCAN": 35, "r²SCAN": 34}, "[0 1 1]": {"HSE06": 223, "DD-r²SCAN": 223, "r²SCAN": 219}, "[0 1 -1]": {"HSE06": 85, "DD-r²SCAN": 86, "r²SCAN": 84}}}}, {"charge": 0, "net_spin_μB": 1, "structure_in_HSE06": {"point_group_within_0.04_Å": "1", "in_words": "One N has 3 Si at 1.73 to 1.79 Å, and lies 0.93 Å from a site of Si, which in the perfect crystal has 4 neighbours at a mean 2.35 Å. One C has 4 Si at 1.91 to 2.01 Å, and lies 0.23 Å from a site of Si, which in the perfect crystal has 4 neighbours at a mean 2.35 Å. One Si has 1 N at 1.73 Å, 1 C at 1.91 Å and 1 Si at 2.36 Å, and lies 0.90 Å from a site of Si, which in the perfect crystal has 4 neighbours at a mean 2.35 Å. The host's other largest moves are Si by 0.39 Å, Si by 0.34 Å and Si by 0.32 Å. The largest moments, in μB, are 0.35 on Si.", "nearest_atoms_Å": ["C 1.09 0.76 -0.92", "Si 0.30 -0.22 0.51", "N -1.39 -0.54 0.40", "Si -2.00 -1.83 -0.66", "Si -2.05 0.52 1.69", "Si 2.15 -0.45 -2.05", "Si 2.16 1.91 0.30", "Si -0.22 1.84 -1.99", "Si 1.09 -2.01 1.85"]}, "Bader_charges_and_volumes_in_HSE06": "N -2.40 e and 17.3 Å³; C -2.62 e and 19.5 Å³; Si +1.45 e and 13.2 Å³", "elastic_dipole_eV": {"HSE06": [-2.0, -17.9, -18.1, -6.2, -1.7, 1.0], "DD-r²SCAN": [-1.7, -17.8, -17.9, -6.0, -1.6, 1.0], "r²SCAN": [-1.6, -17.4, -17.5, -5.9, -1.5, 1.0]}, "relaxation_volume_Å3": {"HSE06": -20.7, "DD-r²SCAN": -20.2, "r²SCAN": -20.2}, "slopes_of_the_formation_energy": {"meV_per_%_of_biaxial_strain": {"(0 0 1)": {"HSE06": 65, "DD-r²SCAN": 64, "r²SCAN": 63}, "(0 1 0)": {"HSE06": 68, "DD-r²SCAN": 66, "r²SCAN": 64}, "(1 0 0)": {"HSE06": 345, "DD-r²SCAN": 344, "r²SCAN": 338}}, "meV_per_%_of_strain_under_uniaxial_stress": {"[1 1 0]": {"HSE06": 19, "DD-r²SCAN": 19, "r²SCAN": 18}, "[1 -1 0]": {"HSE06": 41, "DD-r²SCAN": 41, "r²SCAN": 40}, "[1 0 -1]": {"HSE06": 14, "DD-r²SCAN": 14, "r²SCAN": 14}, "[0 1 1]": {"HSE06": 227, "DD-r²SCAN": 225, "r²SCAN": 221}, "[1 0 1]": {"HSE06": 50, "DD-r²SCAN": 48, "r²SCAN": 46}, "[0 1 -1]": {"HSE06": 95, "DD-r²SCAN": 97, "r²SCAN": 95}}}}, {"charge": -1, "net_spin_μB": 0, "structure_in_HSE06": {"point_group_within_0.04_Å": "m", "in_words": "One N lies between the sites, with 2 Si at 1.62 to 1.65 Å. One C has 4 Si at 1.93 to 2.00 Å, and lies 0.25 Å from a site of Si, which in the perfect crystal has 4 neighbours at a mean 2.35 Å. The host's other largest moves are Si by 0.60 Å, Si by 0.41 Å, Si by 0.41 Å and Si by 0.35 Å.", "nearest_atoms_Å": ["C -0.96 0.02 0.95", "N 0.96 -0.02 -0.95", "Si 0.16 1.17 -0.17", "Si 2.10 -0.31 -2.10", "Si -2.07 1.14 2.06", "Si -1.93 -1.16 -0.34", "Si 0.34 -1.16 1.93"]}, "Bader_charges_and_volumes_in_HSE06": "N -2.21 e and 17.7 Å³; C -2.56 e and 18.8 Å³", "elastic_dipole_eV": {"HSE06": [-9.1, -10.3, -9.1, 5.8, -5.9, -5.8], "DD-r²SCAN": [-8.8, -9.9, -8.8, 6.0, -6.1, -6.0], "r²SCAN": [-8.6, -9.7, -8.6, 5.9, -6.0, -5.9]}, "relaxation_volume_Å3": {"HSE06": -15.5, "DD-r²SCAN": -14.8, "r²SCAN": -14.9}, "relaxation_volume_with_the_Fermi_level_at_the_conduction_band_Å3": {"HSE06": -12.7, "DD-r²SCAN": -12.1, "r²SCAN": -12.1}, "slopes_of_the_formation_energy": {"meV_per_%_of_biaxial_strain": {"(0 0 1), (1 0 0)": {"HSE06": 127, "DD-r²SCAN": 123, "r²SCAN": 120}, "(0 1 0)": {"HSE06": 105, "DD-r²SCAN": 103, "r²SCAN": 102}}, "meV_per_%_of_strain_under_uniaxial_stress": {"[1 1 0], [0 1 -1]": {"HSE06": 121, "DD-r²SCAN": 121, "r²SCAN": 119}, "[1 -1 0], [0 1 1]": {"HSE06": -3, "DD-r²SCAN": -6, "r²SCAN": -7}, "[1 0 -1]": {"HSE06": -14, "DD-r²SCAN": -17, "r²SCAN": -16}, "[1 0 1]": {"HSE06": 112, "DD-r²SCAN": 113, "r²SCAN": 112}}}}], "levels": [{"transition": "(+1/0)", "above_the_valence_band_eV": {"HSE06": 0.42, "DD-r²SCAN": 0.34, "r²SCAN": 0.15}, "growth_of_its_distance_from_the_valence_band_meV_per_GPa": {"HSE06": -13, "DD-r²SCAN": -13, "r²SCAN": -13}, "growth_of_its_distance_from_the_conduction_band_meV_per_GPa": {"HSE06": -5, "DD-r²SCAN": -4, "r²SCAN": -4}}, {"transition": "(0/-1)", "above_the_valence_band_eV": {"HSE06": 0.98, "DD-r²SCAN": 0.91, "r²SCAN": 0.68}, "growth_of_its_distance_from_the_valence_band_meV_per_GPa": {"HSE06": 32, "DD-r²SCAN": 34, "r²SCAN": 33}, "growth_of_its_distance_from_the_conduction_band_meV_per_GPa": {"HSE06": -50, "DD-r²SCAN": -51, "r²SCAN": -51}}], "agreement_of_the_methods": "Each of the defect's volumes and slopes has 3 methods. Of the 29 that aren't close to zero, they agree on every sign, and their range is a median 3% of the largest size. They agree on the order of the charges' volumes.", "series_in_HSE06": {"hydrostatic_pressure": {"volume_change_%": [-1.5, 0.0, 1.5], "pressure_GPa": [1.52, 0.0, -1.42], "band_gap_eV": [1.109, 1.136, 1.162], "charge_+1": {"change_in_formation_energy_meV": [-174, 0, 168], "the_same_at_the_conduction_band_meV": [-201, 0, 193], "mean_distance_from_N_to_its_3_nearest_Si_Å": [1.759, 1.764, 1.77], "mean_distance_from_C_to_its_4_nearest_Si_Å": [1.97, 1.981, 1.992]}, "charge_0": {"change_in_formation_energy_meV": [-194, 0, 186], "mean_distance_from_N_to_its_3_nearest_Si_Å": [1.759, 1.764, 1.769], "mean_distance_from_C_to_its_4_nearest_Si_Å": [1.958, 1.969, 1.979]}, "charge_-1": {"change_in_formation_energy_meV": [-147, 0, 138], "mean_distance_from_N_to_its_2_nearest_Si_Å": [1.637, 1.636, 1.636], "mean_distance_from_C_to_its_4_nearest_Si_Å": [1.962, 1.973, 1.984]}, "(+1/0)_above_the_valence_band_eV": [0.404, 0.424, 0.443], "(0/-1)_above_the_valence_band_eV": [1.026, 0.979, 0.931]}, "biaxial_strain_on_(0 0 1)_unless_another_is_named": {"strain_%": [-2.0, -1.0, 0.0, 1.0, 2.0], "stress_GPa": [-3.92, -1.9, 0.0, 1.8, 3.49], "volume_change_per_unit_strain": 1.26, "band_gap_eV": [0.89, 1.015, 1.136, 0.965, 0.8], "rise_of_the_valence_top_beyond_its_mean_slope_meV": [97, 46, 0, 86, 169], "what_spin–orbit_coupling_would_add_to_that_rise_meV": [0, 0, 0, -14, -15], "charge_+1": {"plane": ["(1 0 0)", "(1 0 0)", null, "(0 0 1)", "(0 0 1)"], "change_in_formation_energy_meV": [-591, -290, 0, 130, 248], "the_same_at_the_conduction_band_meV": [-837, -411, 0, -41, -88], "mean_distance_from_N_to_its_3_nearest_Si_Å": [1.754, 1.759, 1.764, 1.769, 1.773], "mean_distance_from_C_to_its_4_nearest_Si_Å": [1.962, 1.972, 1.981, 1.991, 2.0]}, "charge_0": {"plane": ["(1 0 0)", "(1 0 0)", null, "(0 0 1)", "(0 0 1)"], "change_in_formation_energy_meV": [-722, -353, 0, 60, 112], "mean_distance_from_N_to_its_3_nearest_Si_Å": [1.756, 1.76, 1.764, 1.768, 1.772], "mean_distance_from_C_to_its_4_nearest_Si_Å": [1.951, 1.96, 1.969, 1.977, 1.985]}, "charge_-1": {"plane": ["(0 0 1)", "(0 0 1)", null, "(0 1 0)", "(0 1 0)"], "change_in_formation_energy_meV": [-380, -180, 0, 16, 28], "mean_distance_from_N_to_its_2_nearest_Si_Å": [1.641, 1.638, 1.636, 1.637, 1.637], "mean_distance_from_C_to_its_4_nearest_Si_Å": [1.956, 1.964, 1.973, 1.982, 1.991]}, "(+1/0)_above_the_valence_band_eV": [0.292, 0.361, 0.424, 0.354, 0.288], "(0/-1)_above_the_valence_band_eV": [1.321, 1.152, 0.979, 0.935, 0.896], "notes": ["At -2%, -1% and +2%, (0/-1) lies in the conduction band, so the charge -1 isn't stable in the gap there, though the supercell holds it."]}, "uniaxial_stress_along_[1 1 0]_unless_another_is_named": {"strain_%": [-1.0, 0.0, 1.0], "stress_GPa": [-1.76, 0.0, 1.7], "volume_change_per_unit_strain": 0.59, "band_gap_eV": [1.027, 1.136, 1.048], "rise_of_the_valence_top_beyond_its_mean_slope_meV": [74, 0, 40], "what_spin–orbit_coupling_would_add_to_that_rise_meV": [-13, 0, -5], "charge_+1": {"direction": ["[0 1 1]", null, "[1 1 0]"], "change_in_formation_energy_meV": [-153, 0, 47], "the_same_at_the_conduction_band_meV": [-262, 0, -41], "mean_distance_from_N_to_its_3_nearest_Si_Å": [1.76, 1.764, 1.767], "mean_distance_from_C_to_its_4_nearest_Si_Å": [1.977, 1.981, 1.985]}, "charge_0": {"direction": ["[0 1 1]", null, "[1 0 -1]"], "change_in_formation_energy_meV": [-232, 0, 12], "mean_distance_from_N_to_its_3_nearest_Si_Å": [1.76, 1.764, 1.766], "mean_distance_from_C_to_its_4_nearest_Si_Å": [1.964, 1.969, 1.972]}, "charge_-1": {"direction": ["[1 1 0]", null, "[1 0 -1]"], "change_in_formation_energy_meV": [-197, 0, -53], "mean_distance_from_N_to_its_2_nearest_Si_Å": [1.636, 1.636, 1.636], "mean_distance_from_C_to_its_4_nearest_Si_Å": [1.969, 1.973, 1.977]}, "(+1/0)_above_the_valence_band_eV": [0.345, 0.424, 0.389], "(0/-1)_above_the_valence_band_eV": [1.014, 0.979, 0.914]}}, "run_times": ["HSE06 relaxation and search for lower states of the perfect supercell, in the DFT code (256 atoms): 48 s on one H200.", "HSE06 relaxation and search for lower states, in the DFT code, 3 runs (257 atoms): 49 to 52 s each on one H200.", "HSE06 relaxations and searches for lower states under strain of the perfect supercell, in the DFT code, 7 runs (256 atoms): 78 to 147 s each on one H200.", "HSE06 relaxations and searches for lower states under strain, in the DFT code, 3 runs (257 atoms): 342 to 372 s each on one H200.", "DD-r²SCAN relaxation and search for lower states of the perfect supercell, in the DFT code (256 atoms): 62 s on one H200.", "DD-r²SCAN relaxation and search for lower states, in the DFT code, 3 runs (257 atoms): 64 to 66 s each on one H200.", "r²SCAN relaxation and search for lower states of the perfect supercell, in the DFT code (256 atoms): 229 s on 16 vCPUs (AMD EPYC).", "r²SCAN relaxation and search for lower states, in the DFT code, 3 runs (257 atoms): 244 to 479 s each on 16 vCPUs (Intel Xeon)."]}